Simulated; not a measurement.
{"formula": "RbSnBr2F", "space_group": "P2_1/m", "property": "effective masses", "method": {"name": "r²SCAN+rVV10 without spin–orbit coupling or phonons, as the bare bands' conductivity masses, averaged over each edge's carriers at 300 K", "program": "The DFT code and BoltzTraP2 26.3.1", "known_error": "In our tests against HSE06 with spin–orbit coupling, r²SCAN's mean masses were 8% off for the electrons of 12 semiconductors and 13% off for the holes of nine, which were mostly too light."}, "notes": ["A carrier's mass is the harmonic mean over directions.", "The distance to the next band is the least at one k-point, among the states within 0.1 eV of the edge.", "Spin–orbit coupling on its heavy atoms can change the masses markedly.", "Coordinates of k are in the reciprocal axes of the conventional cell.", "The remaining notes are on the crystal's structure and ground state.", "The gap of a halide in r²SCAN+rVV10 is typically 25 to 35% too narrow, by our tests."], "values": {"electron_mass_mₑ": 0.56, "electron_masses_by_direction_mₑ": {"along b": 0.29, "at 20° from c": 0.72, "at 20° from the normal to the bc plane": 1.9}, "electron_density_of_states_mass_mₑ": 0.68, "effective_density_of_conduction_states_at_300_K_per_cm3": 1.4e+19, "conduction_bottom_at": "zone-boundary point k = (0.5, 0, −0.5)", "distance_to_the_next_conduction_band_eV": 0.31, "hole_mass_mₑ": 1.1, "hole_masses_by_direction_mₑ": {"at 19° from c": 0.64, "along b": 0.95, "at 19° from the normal to the bc plane": 5.3}, "hole_density_of_states_mass_mₑ": 1.7, "effective_density_of_valence_states_at_300_K_per_cm3": 5.6e+19, "valence_top_at": "zone-boundary point k = (0.5, 0, −0.5)", "distance_to_the_next_valence_band_eV": 0.28}, "structure": {"cell": {"a": 8.213, "b": 4.338, "c": 8.295, "beta": 107.65}, "sites": [["Rb", "2e", 0.1572, 0.25, 0.3663], ["Sn", "2e", 0.6386, 0.25, 0.1679], ["Br", "2e", 0.1424, 0.25, 0.8967], ["Br", "2e", 0.532, 0.25, 0.696], ["F", "2e", 0.8159, 0.25, 0.4033]], "relaxed_in": "r²SCAN+rVV10", "starting_structure": "a guess, made by putting other elements into another crystal's structure, and relaxing or resizing it with learned potentials"}, "ground_state": {"method": "r²SCAN+rVV10", "program": "dft", "energy_above_hull_meV_per_atom": 0, "magnetic_order": "none"}, "run_times": {"this_property": ["r²SCAN+rVV10 single point with band energies, 6 runs (10 atoms, 36 k-points): from 7 s (bands at 63 k-points) to 21 s (bands at 320 k-points) on 16 vCPUs, summing to 71 s.", "BoltzTraP2, band interpolation and Boltzmann transport (10 atoms, 4 bands, 702 irreducible k-points): 22 s on 4 vCPUs (AMD EPYC).", "Together these used 20 vCPU-minutes."]}}